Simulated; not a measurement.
{"series": "Pairs of Al on a site of La with a defect on a site of O in hexagonal La2O3, at the charge +2", "what_changes": "the partner", "about": "These values are gathered from the members' own records, and the series may have further members that aren't given here. A pair of members is compared in the methods that have both. The methods disagree on it if two put it in opposite orders, each by more than any stated margin, and it's otherwise too close to tell if one is within that margin. Signs are counted likewise. A percentage is null where the mean size is within the margin. Agreement between methods doesn't show that they're right.", "quantities": [{"quantity": "the relaxation volume with the Fermi level tied to the conduction band's edge, in Å³", "methods_and_checks": ["Plane-wave PAW DFT, from supercells' stresses, with each method on its own lattice. Against measurements, and as a share of their mean size, HSE06 missed the volumes of 12 dopants in Si, Ge, GaAs and diamond by 20% on average, the pressure shifts of 16 levels in Si, Ge, GaAs and InP by 19%, and the traceless dipoles of 6 defects in Si and diamond by 26%, with every clear sign right. Most of those levels' shifts are largely the band's own. No other host was checked, and so no oxide or nitride."], "members": [{"member": "N on a site of O", "HSE06": 2.2, "DD-r²SCAN": 0.2, "r²SCAN": 0.3}, {"member": "a vacancy of O", "HSE06": 0.5, "DD-r²SCAN": -1.9, "r²SCAN": -1.4}], "agreement": {"margin": 0.7, "all methods": {"on_each_member's_sign": {"agree": 0, "disagree": 0, "too_close_to_tell": 2}, "on_each_pair's_order": {"agree": 1, "disagree": 0}}, "DD-r²SCAN against HSE06": {"on_each_member's_sign": {"agree": 0, "disagree": 0, "too_close_to_tell": 2}, "on_each_pair's_order": {"agree": 1, "disagree": 0}, "mean_difference": -2.2, "mean_absolute_difference_as_percent_of_the_mean_size": 163.0, "mean_absolute_difference_in_changes_between_members_as_percent_of_their_mean_size": 23.5}, "r²SCAN against HSE06": {"on_each_member's_sign": {"agree": 0, "disagree": 0, "too_close_to_tell": 2}, "on_each_pair's_order": {"agree": 1, "disagree": 0}, "mean_difference": -1.9, "mean_absolute_difference_as_percent_of_the_mean_size": 140.7, "mean_absolute_difference_in_changes_between_members_as_percent_of_their_mean_size": 0.0}}}]}